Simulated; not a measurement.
{"reaction": "Mo(PhEt)2 + OH → Mo(cyclo[C(CHCH3)CHCHCHCHCH])(PhEt) + H2O", "what": "Abstraction in the gas: OH takes H from C.", "abbreviations": {"PhEt": "ethylbenzene, C8H10"}, "about": "One reaction of two uncharged molecules in the gas. The first is a precursor for atomic layer or chemical vapour deposition, a fragment of one or the product of its earlier exchanges, and the other a co-reactant, etchant, by-product or radical that it may meet. Such reactions run where doses overlap, and are only analogues of those on a surface. The reaction was listed by rule, so the same pair may react faster in another way, and its molecules may never have been made. Each is taken as a monomer, though some, such as BH3 and many of Al's, dimerise. Formulas show which atoms are joined, and no multiple bonds.", "method": {"program": "PySCF 2.15.1, in Gaussian basis sets with density fitting. Elements beyond Kr have scalar-relativistic core potentials, and lighter ones no relativity.", "search": "The learned potential OrbMol-v2 searched each molecule's shapes, conformers and spins. It sought the path from random guesses with the bonds half made, and by drawing the free molecules together, and followed each saddle down on both sides. Isomers of one complex are taken to interconvert freely.", "structures": "The lowest few forms of each molecule and the lowest path's saddles were relaxed in ωB97X-D3(BJ), in def2-TZVP with def2-SVP on C and H. So were that path's intermediates, and the reactants' complex and the deepest one where the potential binds them by over 34 kJ/mol, in one whole spin. That functional also gave the harmonic vibrations (by finite differences), the dipoles, the Mayer bond orders and the Hirshfeld charges, whose free atoms are spherical, spin-restricted Hartree–Fock ones.", "energies": "Single points on those structures in def2-TZVPD, with no counterpoise correction. ωB97M-V is the main method, and each molecule has the spin that is lowest in it. Open shells are unrestricted, and so is a singlet saddle, pair's complex or molecule with a partly filled d shell, where ωB97X-D3(BJ) finds that lower. Those states were tested for stability only in that functional, from which the others start. The d⁰ molecules of Cr, Ru and Os were tested too, unless a doubt says otherwise, but are taken as open shells only where all four functionals prefer that by 8 kJ/mol or more, since exact exchange favours it. Other singlet molecules are restricted and untested. r²SCAN has no exact exchange, and usually puts barriers too low. Spin–orbit coupling is left out, but for the levels of free O, OH and halogen atoms, which are from separate first-order PBE0 runs in our DFT code.", "thermal_terms": "Ideal gases at 1 bar, of rigid rotors with unscaled harmonic vibrations, each in one conformer. The entropy of modes under about 100 cm⁻¹ is damped by Grimme's formula. All the methods share these terms.", "rates": "Transition-state theory from the free reactants over each saddle, with Eckart's tunnelling. That is in series with their meeting, as hard spheres 5 Å across, and with the products' parting, by detailed balance with such a meeting (or for a single product, with its falling apart at kT/h). They're forward rates, in the limit of high pressure, with any complex in a steady state. An error of 10 kJ/mol changes one eightfold at 300 °C. The shared entropies' error can be tenfold too, and isn't in the spread."}, "known_errors": ["Against measurements on small molecules, ωB97M-V missed three of our five marks. Its reaction enthalpies are off by 7 kJ/mol on average (8%) in 27 cases with no transition metal, which passed, and by 20 (24%) in 14 with one, which missed. Its 16 rates of abstraction are off threefold on average, which passed. Its 12 other rates are off twentyfold, and their changes between like cases by 106%, which missed. The worst are its only two of transition metals: Ti(NMe2)4 with NH3 is ten million times too slow, for no known reason, and Fe(CO)4 with H2, which changes spin, 20,000 times too fast. Its 20 activation energies are off by 7 kJ/mol (42%), which missed. In that order CCSD(T), which lacks that Ti case, is off by 6%, 16%, elevenfold, eightfold and 21%. Four more cases have no calculated rate. Nearly all the rates are of silanes and germanes, and none is of Mo, W, Ru, Rh or Ir, nor of an exchange between centres, a silylation, an addition to an oxo or a transfer of O.", "In 47 random cases with a rate, most of them small, a separate search from other random starts gave one over ten times higher in 1 (2%), by 300,000 times, and over ten times lower in 2.", "DFT refines only the potential's lowest saddle for a stage, unless that fails. "], "molecules": {"Mo(PhEt)2": {"spin": "singlet", "reacting_bonds": ["C–H 1.10 Å, order 0.94"], "charges_e": ["Mo +0.24", "C -0.07"], "dipole_D": 0.42, "symmetry_number": 2}, "OH": {"spin": "doublet", "dipole_D": 1.75, "symmetry_number": 1}, "Mo(cyclo[C(CHCH3)CHCHCHCHCH])(PhEt)": {"spin": "doublet", "charges_e": ["Mo +0.27"], "dipole_D": 0.64, "symmetry_number": 1}, "H2O": {"spin": "singlet", "reacting_bonds": ["O–H 0.96 Å, order 1.00"], "dipole_D": 2.05, "symmetry_number": 2}}, "reaction_enthalpy_at_298_K_kJ_mol": {"ωB97M-V": -120.8, "PW6B95-D3(BJ)": -129.1, "PBE0-D3(BJ)": -125.7, "r²SCAN-D4": -135.1, "range": "14.3 kJ/mol, 11% of their mean size", "signs": "agree"}, "of_which_zero_point_kJ_mol": -3.0, "reaction_entropy_at_298_K_J_mol_K": 23.0, "ωB97M-V_reaction_free_energy_at_1_bar_kJ_mol": {"100 °C": -129.5, "200 °C": -132.0, "300 °C": -134.7, "400 °C": -137.3}, "paths": [{"whole_spin": "doublet", "tries": 224, "path": "The lowest found. A lower one may exist.", "stages": [{"saddle_between": "the reactants' complex and the products' complex, by descents on the potential, whose saddle is like this one", "imaginary_mode_cm-1": "861i", "enthalpy_over_the_free_reactants_at_298_K_kJ_mol": {"ωB97M-V": -94.2, "PW6B95-D3(BJ)": -81.3, "PBE0-D3(BJ)": -101.0, "r²SCAN-D4": -115.2, "range": "33.9 kJ/mol, 35% of their mean size", "signs": "agree"}, "of_which_zero_point_kJ_mol": -2.0, "entropy_at_298_K_J_mol_K": -138.5, "parting": ["C–H 1.29 Å, order 0.56"], "forming": ["O–H 1.35 Å, order 0.42"], "charge_on_the_first_reactants_atoms_e": 0.38, "spin_on_them": 1.0, "structure_Å": "Mo 0.00 0.00 0.00; C -2.15 2.14 3.29; H -2.88 2.93 3.51; H -1.58 1.95 4.23; H -2.73 1.23 3.07; C -1.28 2.54 2.11; H -0.87 3.56 2.22; H -2.05 2.68 1.08; C -0.19 1.63 1.75; C -0.08 0.29 2.25; H -0.84 -0.08 2.94; C 1.03 -0.54 1.93; H 1.10 -1.54 2.36; C 2.03 -0.08 1.03; H 2.86 -0.73 0.76; C 1.88 1.19 0.42; H 2.60 1.52 -0.32; C 0.76 2.01 0.75; H 0.63 2.97 0.25; C -4.65 -0.83 -0.34; H -5.54 -0.72 0.29; H -4.57 -1.88 -0.65; H -4.81 -0.22 -1.25; C -3.39 -0.36 0.40; H -3.49 0.71 0.66; H -3.26 -0.94 1.32; C -2.16 -0.51 -0.47; C -1.38 -1.70 -0.43; H -1.65 -2.51 0.25; C -0.23 -1.84 -1.27; H 0.38 -2.75 -1.21; C 0.16 -0.78 -2.12; H 1.07 -0.87 -2.72; C -0.58 0.43 -2.11; H -0.24 1.28 -2.71; C -1.75 0.56 -1.30; H -2.28 1.53 -1.19; O -2.89 2.77 0.03; H -3.36 3.61 0.12"}], "lowest_complexes_found": [{"what": "the products' complex", "enthalpy_over_the_free_reactants_at_298_K_kJ_mol": {"ωB97M-V": -151.1, "PW6B95-D3(BJ)": -142.2, "PBE0-D3(BJ)": -149.3, "r²SCAN-D4": -154.9, "range": "12.7 kJ/mol, 9% of their mean size", "signs": "agree"}, "entropy_at_298_K_J_mol_K": -106.4, "parting": ["C–H 2.21 Å, order 0.07"], "forming": ["O–H 0.98 Å, order 0.95"], "charge_on_the_first_reactants_atoms_e": 0.15, "spin_on_them": 1.0}, {"what": "the reactants' complex", "enthalpy_over_the_free_reactants_at_298_K_kJ_mol": {"ωB97M-V": -113.8, "PW6B95-D3(BJ)": -93.6, "PBE0-D3(BJ)": -105.4, "r²SCAN-D4": -110.0, "range": "20.2 kJ/mol, 19% of their mean size", "signs": "agree"}, "entropy_at_298_K_J_mol_K": -134.0, "parting": ["C–H 1.11 Å, order 0.90"], "forming": ["O–H 2.24 Å, order 0.09"], "other_bonds_between_the_two": ["H–O 1.80 Å, order 0.15", "H–O 1.80 Å, order 0.16"], "charge_on_the_first_reactants_atoms_e": 0.49, "spin_on_them": 1.0}]}], "rates": {"°C": [100, 200, 300, 400], "log10_rate_constant_cm3_per_molecule_and_s": {"ωB97M-V": [-9.3, -9.2, -9.2, -9.1], "PW6B95-D3(BJ)": [-9.3, -9.2, -9.2, -9.1], "PBE0-D3(BJ)": [-9.3, -9.2, -9.2, -9.1], "r²SCAN-D4": [-9.3, -9.2, -9.2, -9.1], "range": [0.0, 0.0, 0.0, 0.0]}, "ωB97M-V_log10_chance_per_collision": [0.0, 0.0, 0.0, 0.0], "ωB97M-V_limited_at_300_°C_by": "the reactants' meeting, so this is only a ceiling, and the need to line up can make the real rate far lower", "ωB97M-V_tunnelling_factor_at_the_highest_saddle": [1.0, 1.0, 1.0, 1.0]}, "doubts": ["Some of these results are doubtful; see the notes after them."], "notes_on_the_results": {"doubts": ["Its highest saddle lies below the free reactants in electronic energy, where transition-state theory overstates the rate. No barrier was sought on the way into the complex before it."]}, "run_times": ["search over shapes, conformers and spins, with the learned potential OrbMol-v2, 2 runs (36 to 37 atoms): 373 to 418 s each on 16 vCPUs (AMD EPYC).", "ωB97X-D3(BJ) relaxations and vibrations, and single points in four functionals, in PySCF, 2 runs (36 to 37 atoms): 12,608 to 18,079 s each on 16 vCPUs (AMD EPYC).", "search over shapes, conformers and spins, with the learned potential OrbMol-v2, 2 runs (2 to 3 atoms): 9 to 13 s each on 4 vCPUs (Intel Xeon).", "ωB97X-D3(BJ) relaxations and vibrations, and single points in four functionals, in PySCF, 2 runs (2 to 3 atoms): 7 to 18 s each on 4 vCPUs (AMD EPYC).", "search for a reaction's path, with the learned potential OrbMol-v2, 2 runs (39 atoms): 964 to 2,239 s each on 16 vCPUs (AMD EPYC, Intel Xeon).", "ωB97X-D3(BJ) saddle search and vibrations, and single points in four functionals, in PySCF (39 atoms): 14,996 s on 16 vCPUs (AMD EPYC).", "ωB97X-D3(BJ) relaxation of a complex, its vibrations, and single points in four functionals, in PySCF, 2 runs (39 atoms): 20,868 to 21,450 s each on 16 vCPUs (AMD EPYC, Intel Xeon)."]}